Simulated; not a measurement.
{"material": "P2₁2₁2₁ BaSiO₃(001) on P4₂/mnm TiO₂(101)", "family": "junctions of semiconductors and insulators", "design": {"substrate": "TiO2", "film": "BaSiO3", "fit": 1}, "method": "One abrupt interface between two stoichiometric slabs in vacuum, at 0 K, with the film strained to the substrate. Indices are on the axes of each space group's standard setting. Each crystal was relaxed beforehand in r²SCAN+rVV10 in VASP. The learned potential PET-MAD ranked its faces and endings, and with D3 chose the arrangement, and but for magnetic metals and some other magnets set the film's thinning and inner displacements and each slab's far face, which DFT holds as they are. r²SCAN+rVV10 in our DFT code (PAW, 480 eV, dipole correction) relaxed up to 6 Å on each side of the interface, and the same atoms of each slab alone, for up to three pairs of endings. The values are those of the pair with the highest work of separation less the cost of its two cuts, which is the potential's less what the bare slabs gain in DFT. Band edges are those of the unstrained bulk crystals in HSE06, plus any spin–orbit shift from r²SCAN in VASP, lined up by the atoms' potentials in each slab's middle, and followed to the interface along any field there.", "check_against_measurements": {"summary": "The valence offsets were compared with published measurements on 103 pairs, whatever face was measured, and the conduction offsets on 40, many of them derived from measured gaps. They were 0.91 and 0.93 eV off (root mean square). Half of the valence offsets were within 0.38 eV, but 19 missed by over 1 eV, and the worst by 3.9 eV. Sorted afterwards, those with a face that is said to be made neutral by a partly filled plane, or with a warning of a field, did no better than predicting no change, and those with a gap of over 6 eV were about 1.2 eV off. The work and the dipole are unchecked. About a fifth of the library was added after this comparison: most of its magnets, ordered alloys and semimetals, every crystal of over 24 atoms, and those with Pr, Nd or a noble gas.", "properties": {"valence offset": {"bar": "missed, with a mean error in a change of 0.92 eV, against a bar of 0.35 and 1.76 for predicting no change", "least_change_taken_as_resolved": "0.95 eV"}, "conduction offset": {"bar": "missed, with a mean error in a change of 0.70 eV, against a bar of 0.35 and 1.42 for predicting no change", "least_change_taken_as_resolved": "0.95 eV"}}}, "warnings": ["Nothing tests how far the two crystals would react in time, or whether this interface could be grown. Other faces, endings or oxygen contents can give very different values."], "substrate": {"formula": "TiO2", "space_group": "P4_2/mnm", "lattice_lengths_A": [4.587, 4.587, 2.957], "face": "(101)", "cells_in_the_ending": 1, "outer_planes_before_relaxing": "O₂, Ti₂ at 0.8 Å, O₂ at 1.5 Å, O₂ at 2.5 Å", "on_the_relaxed_bare_face": "each element's outermost atom lies at a depth of 0.0 Å for O and 0.8 Å for Ti", "hse06_gap_eV": 3.37, "r2scan_rvv10_gap_without_spin_orbit_coupling_eV": 2.21, "spin_orbit_coupling_included": false, "bare_ionisation_energy_eV": 7.54, "bare_electron_affinity_eV": 4.16}, "film": {"formula": "BaSiO3", "space_group": "P2_12_12_1", "lattice_lengths_A": [4.569, 5.577, 12.419], "face": "(001)", "cells_in_the_ending": 1, "outer_planes_before_relaxing": "O, Ba at 0.3 Å, SiO at 1.0 Å, O at 1.5 Å", "on_the_relaxed_bare_face": "each element's outermost atom lies at a depth of 0.0 Å for O, 0.3 Å for Ba and 1.1 Å for Si", "note": "The lattice lengths are the unstrained crystal's, and the bare levels the strained film's.", "hse06_gap_eV": 6.46, "r2scan_rvv10_gap_without_spin_orbit_coupling_eV": 5.34, "spin_orbit_coupling_included": true, "bare_ionisation_energy_eV": 6.31, "bare_electron_affinity_eV": -0.14}, "fit": "1 cell of BaSiO₃(001) on 1 of TiO₂(101), with [100] along [010], in 25.0 Å² and 78 atoms; the film is strained by +0.4% and −2.1% in the plane and +1.0% along its normal", "values": {"valence_offset_eV": -1.62, "conduction_offset_eV": 1.47, "work_of_separation_J_per_m2": 1.2, "shortest_distance_across_A": 2.05, "interface_dipole_eV": -2.84, "alignment": "straddling (type I), with the lower conduction edge in TiO₂ and the higher valence edge in TiO₂"}, "standard_errors": {}, "definitions": {"valence_offset_eV": "The film's valence edge less the substrate's.", "conduction_offset_eV": "The film's conduction edge less the substrate's.", "work_of_separation_J_per_m2": "The energy to part the interface into two relaxed slabs, with the film still strained.", "shortest_distance_across_A": "The shortest distance between an atom of the substrate and one of the film.", "interface_dipole_eV": "How far joining raises the film's levels against the substrate's, from where a common vacuum level puts them."}, "search": ["the learned potential PET-MAD, with D3's dispersion, relaxed 32 placings, and has a work of separation of 1.23 J/m² for this one", "TiO₂ ends, before relaxing and in one cell of its face, in O₂, Ti₂ at 0.8 Å, O₂ at 1.5 Å, O₂ at 2.5 Å", "BaSiO₃ ends, before relaxing and in one cell of its face, in O, Ba at 0.3 Å, SiO at 1.0 Å, O at 1.5 Å", "BaSiO₃ is chiral, and the search may have laid it in either hand"], "other_endings": [], "bonding": "shortest distance across 2.05 Å (O–Ti, the film's atom first); contacts within 1.17 times their covalent radii and 0.7 Å of both atoms' shortest: O–Ti 4.0 per nm² at 2.05 Å, Ba–O 8.0 per nm² at 2.51–2.64 Å", "structure": {"cell_A": [[4.587, 0.0, 0.0], [0.0, 5.458, 0.0], [0.0, 0.0, 50.4]], "symbols": "O O Ti Ti O O O O Ti Ti O O O O Ti Ti O O O O Ti Ti O O O O Ti Ti O O O O Ti Ti O O O O Ti Ti O O O O Ti Ti O O O Ba O Si O O Si O Ba O O Ba O Si O O Si O Ba O O Ba O Si O O Si O Ba O", "substrate_atoms": 48, "positions_from_the_learned_potential_A": [[1.33, 4.52, 6.7], [0.96, 1.8, 6.7], [0.23, 0.34, 7.51], [2.07, 3.07, 7.51], [3.2, 1.43, 8.15], [3.68, 4.16, 8.15], [1.37, 2.94, 9.18], [0.92, 0.21, 9.18], [4.48, 4.09, 9.86], [2.4, 1.36, 9.86], [3.21, 5.3, 10.65], [3.67, 2.57, 10.65], [1.4, 1.35, 11.62], [0.89, 4.08, 11.62], [0.0, 2.55, 12.39], [2.29, 5.28, 12.39], [3.19, 3.73, 13.14], [3.69, 1.0, 13.14], [1.4, 5.24, 14.12], [0.9, 2.51, 14.12], [0.0, 0.95, 14.87], [2.29, 3.68, 14.87], [3.19, 2.12, 15.63], [3.69, 4.85, 15.63], [1.4, 3.63, 16.6], [0.9, 0.91, 16.6], [0.0, 4.81, 17.36], [2.29, 2.08, 17.36], [3.19, 0.52, 18.11], [3.69, 3.25, 18.11], [1.4, 2.03, 19.09], [0.9, 4.76, 19.09], [0.0, 3.2, 19.84], [2.29, 0.48, 19.84], [3.15, 4.4, 20.61], [3.69, 1.65, 20.59], [1.37, 0.48, 21.57], [0.86, 3.19, 21.57], [4.54, 1.49, 22.36], [2.14, 4.39, 22.31], [3.16, 2.79, 22.96], [3.66, 0.04, 23.1], [1.33, 4.28, 24.08], [0.83, 1.6, 24.07], [4.46, 5.33, 24.99], [2.35, 2.6, 24.53], [3.16, 1.22, 25.44], [3.5, 3.91, 25.53], [3.33, 4.34, 43.7], [1.11, 2.82, 43.4], [3.32, 1.54, 42.84], [3.63, 5.44, 42.6], [0.68, 5.4, 42.21], [2.98, 5.02, 41.1], [1.35, 4.9, 40.77], [1.05, 3.33, 40.62], [3.4, 2.1, 39.91], [1.02, 0.4, 39.54], [3.27, 3.16, 37.51], [0.92, 4.83, 37.16], [3.29, 0.62, 36.54], [2.97, 2.16, 36.3], [1.35, 2.24, 35.92], [3.64, 2.65, 34.85], [0.68, 2.72, 34.47], [1.0, 4.26, 34.23], [3.22, 0.05, 33.61], [0.98, 1.72, 33.27], [3.34, 4.5, 31.13], [1.09, 2.92, 30.97], [3.31, 1.65, 30.46], [3.6, 0.15, 30.01], [0.6, 0.14, 29.51], [2.89, 5.3, 28.53], [1.32, 4.95, 28.15], [1.23, 3.36, 28.24], [3.62, 2.34, 27.63], [0.78, 0.18, 26.8]], "relaxed_positions_A": [[1.33, 4.52, 6.7], [0.96, 1.8, 6.7], [0.23, 0.34, 7.51], [2.07, 3.07, 7.51], [3.2, 1.43, 8.15], [3.68, 4.16, 8.15], [1.37, 2.94, 9.18], [0.92, 0.21, 9.18], [4.48, 4.09, 9.86], [2.4, 1.36, 9.86], [3.21, 5.3, 10.65], [3.67, 2.57, 10.65], [1.4, 1.35, 11.62], [0.89, 4.08, 11.62], [0.0, 2.55, 12.39], [2.29, 5.28, 12.39], [3.19, 3.73, 13.14], [3.69, 1.0, 13.14], [1.4, 5.24, 14.12], [0.9, 2.51, 14.12], [0.0, 0.95, 14.87], [2.29, 3.68, 14.87], [3.19, 2.12, 15.63], [3.69, 4.85, 15.63], [1.4, 3.63, 16.6], [0.9, 0.91, 16.6], [0.0, 4.81, 17.36], [2.29, 2.08, 17.36], [3.19, 0.52, 18.11], [3.69, 3.25, 18.11], [1.4, 2.03, 19.09], [0.9, 4.76, 19.09], [0.0, 3.2, 19.84], [2.29, 0.48, 19.84], [3.16, 4.39, 20.62], [3.68, 1.65, 20.6], [1.37, 0.46, 21.57], [0.86, 3.17, 21.58], [4.62, 1.6, 22.33], [2.26, 4.47, 22.37], [3.15, 2.78, 22.98], [3.66, 0.04, 23.11], [1.34, 4.29, 24.09], [0.84, 1.6, 24.08], [4.46, 5.34, 25.0], [2.35, 2.62, 24.55], [3.18, 1.23, 25.44], [3.51, 3.91, 25.55], [3.33, 4.32, 43.69], [1.1, 2.8, 43.39], [3.31, 1.52, 42.83], [3.62, 5.42, 42.59], [0.67, 5.39, 42.2], [2.97, 5.0, 41.09], [1.34, 4.88, 40.77], [1.04, 3.31, 40.61], [3.4, 2.09, 39.9], [1.01, 0.38, 39.54], [3.27, 3.14, 37.5], [0.92, 4.82, 37.15], [3.29, 0.6, 36.53], [2.96, 2.14, 36.29], [1.34, 2.22, 35.91], [3.63, 2.63, 34.84], [0.67, 2.7, 34.47], [0.99, 4.24, 34.22], [3.21, 0.03, 33.6], [0.97, 1.7, 33.26], [3.35, 4.48, 31.14], [1.09, 2.91, 30.97], [3.3, 1.63, 30.49], [3.59, 0.14, 30.02], [0.6, 0.14, 29.52], [2.89, 5.29, 28.54], [1.32, 4.95, 28.15], [1.22, 3.36, 28.23], [3.6, 2.33, 27.65], [0.79, 0.19, 26.81]], "largest_force_eV_per_A": 0.048}, "run_times": ["structure search with the learned potential PET-MAD and D3 (78 atoms): 216 s on 16 vCPUs (AMD EPYC).", "r²SCAN+rVV10 potentials and edges of a bulk crystal in our DFT code, 2 runs (6 to 20 atoms): 4 to 14 s each on 16 vCPUs (AMD EPYC).", "HSE06 band edges of a bulk crystal in our DFT code, 2 runs (6 to 20 atoms): 6 to 12 s each on 16 vCPUs (AMD EPYC).", "r²SCAN+rVV10 relaxation of a slab in our DFT code, 3 runs (30 to 78 atoms): 18 to 184 s each on 16 vCPUs (AMD EPYC, Intel Xeon).", "r²SCAN+rVV10 single point of a slab in our DFT code, 3 runs (30 to 78 atoms): 12 to 53 s each on 16 vCPUs (AMD EPYC, Intel Xeon)."]}